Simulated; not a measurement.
{"series": "Core-level shifts of the host's atoms around a guest on a site of O next to an interstitial Li in wurtzite ZnO", "what_changes": "the guest and the charge, and with them at times the shape or the kind of site", "about": "These values are gathered from the members' own records, and the series may have further members that aren't given here. A pair of members is compared in the methods that have both. The methods disagree on it if two put it in opposite orders, each by more than any stated margin, and it's otherwise too close to tell if one is within that margin. Signs are counted likewise. A percentage is null where the mean size is within the margin. Agreement between methods doesn't show that they're right.", "quantities": [{"quantity": "the Zn 2p shift of the defect's own Zn, or else of the one whose bonds it changes most, or if our count of bonds finds none, of the one within 5.5 Å that has the largest initial-state shift, against its own site in the perfect crystal (or, if it's on none, the mean of the sites), in eV", "methods_and_checks": ["Each is a ΔSCF shift in VASP, with a whole core hole, on r²SCAN's structure in a cell of 140 sites, and is positive for a higher binding energy. A small v is a vacancy. This method missed its lab check: r²SCAN's shifts of hosts' atoms were a mean 56% off those measured for the same bonds at surfaces, at interfaces and in films, mostly too large at charged defects and too small at neutral ones, and its shifts of guests were 89% off. That of Si–H in silicon had the wrong sign, and no metal's line was checked."], "members": [{"member": "N_O–Li_i(0)", "note": "The Zn is on or near a site of its own, 2.0 Å from the nearest part of the defect, and has 3 O at 1.94 to 2.04 Å, 1 N at 1.96 Å and 1 Li at 2.40 Å.", "r²SCAN": -0.23, "HSE06": -0.27, "PBEsol": -0.18}, {"member": "S_O–Li_i(+1)", "note": "The Zn is on or near a site of its own, 2.3 Å from the nearest part of the defect, and has 3 O at 1.90 to 2.03 Å, 1 S at 2.27 Å and 1 Li at 2.45 Å.", "r²SCAN": 0.86, "HSE06": 0.85, "PBEsol": 0.83}], "agreement": {"margin": 0.1, "all methods": {"on_each_member's_sign": {"agree": 2, "disagree": 0}, "on_each_pair's_order": {"agree": 1, "disagree": 0}}, "HSE06 against r²SCAN": {"on_each_member's_sign": {"agree": 2, "disagree": 0}, "on_each_pair's_order": {"agree": 1, "disagree": 0}, "mean_difference": -0.025, "mean_absolute_difference_as_percent_of_the_mean_size": 4.6, "mean_absolute_difference_in_changes_between_members_as_percent_of_their_mean_size": 2.8}, "PBEsol against r²SCAN": {"on_each_member's_sign": {"agree": 2, "disagree": 0}, "on_each_pair's_order": {"agree": 1, "disagree": 0}, "mean_difference": 0.01, "mean_absolute_difference_as_percent_of_the_mean_size": 7.3, "mean_absolute_difference_in_changes_between_members_as_percent_of_their_mean_size": 7.3}}}]}